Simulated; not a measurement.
{"formula": "Ba3Y2ReO9", "space_group": "P-3m1", "property": "plasma frequency and Fermi velocity", "method": {"name": "r²SCAN", "program": "The DFT code and BoltzTraP2 26.3.1", "known_error": "In our tests on 28 metals, its plasma frequencies missed the measured ones by 13% in the median and were mostly too high, most of all in the magnets Fe and FeSn, at 1.7 and 2.6 times the measured."}, "notes": ["BoltzTraP2 interpolated the bands from 238 irreducible k-points. The sums over the Fermi surface are at 300 K, without spin–orbit coupling. The plasma frequency is Drude's, unscreened. All electrons are taken to have one mean free path λ, which isn't calculated. Correlations that make electrons heavier are left out.", "These are the figures of the magnetic order that is given, and can change much with that order.", "The remaining notes are on the crystal's structure and ground state.", "Without a U, r²SCAN can turn an insulating oxide or halide with moments into a metal.", "The magnetic orders were compared without spin–orbit coupling, which is strong on Re, and can change which is lowest.", "r²SCAN can give a metal moments that are too large, or that the real one lacks, and can choose the wrong order."], "caution": "Some of these results are doubtful; see the notes after them.", "values": {"plasma_frequency_eV": 0.41, "rms_fermi_velocity_1e5_m_per_s": 0.93, "resistivity_times_mean_free_path_1e-16_ohm_m2": 297, "lowest_plasma_frequency_eV": 0.27, "highest_plasma_frequency_eV": 0.46, "resistivity_times_mean_free_path_along_best_axis_1e-16_ohm_m2": 242, "resistivity_times_mean_free_path_along_worst_axis_1e-16_ohm_m2": 550, "spin_polarisation_of_current_percent": 100}, "structure": {"cell": {"a": 6.036, "c": 7.334}, "sites": [["Ba", "1a", 0, 0, 0], ["Ba", "2d", "1/3", "2/3", 0.3153], ["Y", "2d", "1/3", "2/3", 0.8276], ["Re", "1b", 0, 0, 0.5], ["O", "3e", 0.5, 0, 0], ["O", "6i", 0.1519, 0.8481, 0.6474]], "relaxed_in": "r²SCAN", "starting_structure": "a guess, made by putting other elements into another crystal's structure, and relaxing or resizing it with learned potentials"}, "ground_state": {"method": "r²SCAN", "program": "dft", "energy_above_hull_meV_per_atom": 6, "magnetic_order": "ferromagnetic", "kind_of_order_is_decided_in_this_method": false}, "notes_on_the_results": {"notes": ["The plasma frequency is 0.46 eV in the ab plane and 0.27 along c, with a root mean square of 0.41.", "The resistivity times λ is 242 × 10⁻¹⁶ Ω m² in the ab plane and 550 along c, with a harmonic mean of 297.", "The mean plasma frequency is 0.41 eV for the majority spin and 0.00 eV for the minority spin, which add in squares. In these sums the two spins have 0.11 and 0.00 states per eV and atom. With one relaxation time, the current's spin polarisation is 100%, in favour of the majority spin.", "In this method it has few carriers, whose number rests on a slight overlap of the bands, so these figures are only rough.", "The remaining notes are on the crystal's structure and ground state.", "The magnetic order is undecided, since the lowest states are too close to rank with confidence.", "The Re ions lie on a symmetry axis and, by a rough count from the net moment, may have their d level partly filled. Uniform strains that split it led to no clearly lower state, but no run started from a Jahn–Teller distortion that alternates from ion to ion. So r²SCAN could have missed a gap that needs such a distortion, or an order of the orbitals or charges.", "Spin–orbit coupling takes the ground state's density of states at the Fermi level from 0.14 to 0.17 per eV per atom."]}, "run_times": {"this_property": ["r²SCAN single point with band energies, 5 runs (15 atoms, 486 k-points, spin-polarised): from 37 s (bands at 238 k-points) to 71 s (bands at 320 k-points) on 16 vCPUs (Intel Xeon), summing to 4.5 min.", "BoltzTraP2, band interpolation and Boltzmann transport, 3 runs (15 atoms, 5 bands): from 3 s (55 irreducible k-points) to 3 s (238 irreducible k-points) on 4 vCPUs (Intel Xeon), summing to 9 s.", "Together these used 73 vCPU-minutes."]}}